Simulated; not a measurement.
{"formula": "Fr3RhCl6", "space_group": "C2/m", "property": "effective masses", "method": {"name": "r²SCAN+rVV10 without spin–orbit coupling or phonons, as the bare bands' conductivity masses, averaged over each edge's carriers at 300 K", "program": "The DFT code and BoltzTraP2 26.3.1"}, "notes": ["A carrier's mass is the harmonic mean over directions.", "The distance to the next band is the least at one k-point, among the states within 0.1 eV of the edge.", "Spin–orbit coupling on its heavy atoms can change the masses markedly.", "Coordinates of k are in the reciprocal axes of the conventional cell.", "The remaining notes are on the crystal's structure and ground state.", "Nearly all the compounds of Fr from which the hull is built are copies of like elements' compounds, so a missing competing phase is likelier than usual.", "In our tests on compounds of Rh, Ir, Pd, Pt or Au with oxygen or a halogen, the gap in r²SCAN+rVV10 was typically 30 to 50% narrower than HSE06's, which may itself be too wide."], "caution": "Some of these results are doubtful; see the notes after them.", "structure": {"cell": {"a": 13.254, "b": 7.564, "c": 8.145, "beta": 123.23}, "sites": [["Fr", "2a", 0, 0, 0], ["Fr", "4i", 0.2393, 0, 0.7405], ["Rh", "2d", 0, 0.5, 0.5], ["Cl", "4i", 0.2958, 0, 0.24], ["Cl", "8j", 0.0382, 0.2814, 0.3363]], "relaxed_in": "r²SCAN+rVV10", "starting_structure": "a guess, made by putting other elements into another crystal's structure, with its cell estimated from like compounds, by learned potentials and a fit to DFT's volumes"}, "values": {"electron_mass_mₑ": 1.3, "electron_masses_by_direction_mₑ": {"at 19° from the normal to the ab plane": 1.1, "at 19° from a": 1.3, "along b": 1.4}, "electron_density_of_states_mass_mₑ": 2.8, "effective_density_of_conduction_states_at_300_K_per_cm3": 1.2e+20, "conduction_bottom_at": "zone-boundary point k = (1, 0, 0)", "distance_to_the_next_conduction_band_eV": 0.05, "hole_mass_mₑ": 17, "hole_masses_by_direction_mₑ": {"along b": 11, "at 2° from a": 16, "at 2° from the normal to the ab plane": 40}, "hole_density_of_states_mass_mₑ": 23, "effective_density_of_valence_states_at_300_K_per_cm3": 2.8e+21, "valence_top_at": "zone-boundary point k = (1, 0, 0)", "distance_to_the_next_valence_band_eV": 0.0}, "ground_state": {"method": "r²SCAN+rVV10", "program": "dft", "energy_above_hull_meV_per_atom": 36, "magnetic_order": "none"}, "notes_on_the_results": {"on_the_method": {"known_error": "We have no test on bands as narrow as its holes', whose masses depend strongly on the functional, and whose real carriers often hop as small polarons."}}, "run_times": {"this_property": ["r²SCAN+rVV10 single point with band energies, 5 runs (10 atoms, 3×3×3 k-mesh): from 11 s (bands at 46 k-points) to 60 s (bands at 320 k-points) on 16 vCPUs, summing to 3.2 min.", "BoltzTraP2, band interpolation and Boltzmann transport (10 atoms, 5 bands, 567 irreducible k-points): 4 s on 4 vCPUs (AMD EPYC).", "Together these used 52 vCPU-minutes."]}}